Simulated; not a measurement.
{"formula": "Ta2VRu5", "space_group": "Pbam", "property": "orbital make-up of the electronic states", "method": {"name": "r²SCAN, with Löwdin's projections of the states", "program": "our DFT code", "known_error": "In our tests on 61 crystals, our DFT code and VASP agreed within 0.05 eV on a centre and 1 point on a share nine times in ten, but another choice of orbitals often changes a share by 10 to 60% of itself, and typically moves a centre by 0.1 eV, or by 0.3 for an early metal's d and 0.7 for a metal's p."}, "notes": ["Our DFT code projects the states on free atoms' orbitals, made orthogonal by Löwdin's method, and our own script averages over energy, so counts and shares are approximate.", "A shell's centre is the mean energy of the middle 80% of its filled states, over all its element's atoms, and its marks are the means around their 10% and 90% points. Its count includes its share of the bonds, so a formally empty shell has one too.", "Energies are from the Fermi level, and states are counted down to −12 eV, or −17 for Ta 5d and V 3d. A shell may have gaps between its marks, so its centre is a mean and needn't be a level. Weight in a distant band can pull a mark far out, and the centre too.", "Densities of states are of both spins, and are converged to about 5%, except beside narrow peaks and in dips. Those at the Fermi level are averaged over about 0.1 eV, so beside a steep edge they take in its tail.", "The rest of the states lies in shells that aren't named, such as most elements' outer s, or in no orbital, as between the atoms. Most metals' empty p shells aren't projected on, so their neighbours' counts and shares take in part of that weight.", "These states are calculated without spin–orbit coupling, which would split Ta 5d."], "values": {"filled_shells": {"Ta 5d": {"electrons_per_atom": 3.8, "centre_eV": -3.34, "lower_mark_eV": -5.3, "upper_mark_eV": -1.0}, "V 3d": {"electrons_per_atom": 3.7, "centre_eV": -2.65, "lower_mark_eV": -4.7, "upper_mark_eV": -0.8}, "Ru 4d": {"electrons_per_atom": 7.3, "centre_eV": -2.95, "lower_mark_eV": -5.0, "upper_mark_eV": -0.9}}, "states_at_the_fermi_level_per_eV_per_atom": 0.35, "mean_states_per_eV_per_atom_in_ranges_from_the_fermi_level": {"−1.5 to 0 eV": 0.87, "−0.3 to 0 eV": 0.46, "0 to 0.3 eV": 0.44, "0 to 1.5 eV": 0.89}, "shares_at_the_fermi_level_percent": {"Ru 4d": 63, "Ta 5d": 12, "V 3d": 11, "the rest": 14}, "states_at_the_fermi_level_per_eV_per_atom_of_its_element": {"Ta 5d": 0.17, "V 3d": 0.32, "Ru 4d": 0.36}}, "structure": {"cell": {"a": 5.341, "b": 10.339, "c": 4.228}, "sites": [["Ta", "4g", 0.1522, 0.3589, 0], ["V", "2b", 0, 0, 0.5], ["Ru", "2d", 0, 0.5, 0.5], ["Ru", "4g", 0.1701, 0.1055, 0], ["Ru", "4h", 0.1208, 0.7683, 0.5]], "relaxed_in": "r²SCAN", "starting_structure": "a guess, made by putting other elements into another crystal's structure, and relaxing or resizing it with learned potentials"}, "ground_state": {"method": "r²SCAN", "program": "our DFT code", "energy_above_hull_meV_per_atom": 0, "magnetic_order": "none"}, "notes_on_the_results": {"notes": ["Within 1.5 eV of the Fermi level the density of states, per eV and atom and averaged over about 0.1 eV, is highest (1.58) at +1.30 eV. Within 1.5 eV of the Fermi level it is lowest (0.35) at the Fermi level."]}, "run_times": {"this_property": ["Our DFT code, r²SCAN single point with density of states (16 atoms, 252 k-points, 1,344-point k-mesh for the density of states): 47 s on 16 vCPUs (AMD EPYC)."]}}